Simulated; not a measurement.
{"series": "Thermal ALD from Rh(acac)3 and O3 and then H2", "what_changes": "the film or its face", "about": "These values are gathered from the members' own records, and the series may have further members that aren't given here. A pair of members is compared in the methods that have both. The methods disagree on it if two put it in opposite orders, each by more than any stated margin, and it's otherwise too close to tell if one is within that margin. Signs are counted likewise. A percentage is null where the mean size is within the margin. Agreement between methods doesn't show that they're right.", "quantities": [{"quantity": "the lowest temperature at which the film grows, limited or not, in K", "methods_and_checks": ["Our own mean-field simulations of thermal ALD on one face of the film, every 25 °C from 50 to 650 °C, with rate constants from plane-wave DFT: rev-vdW-DF2's structures and vibrations, and each functional's single points. Doses are 10 Pa of the precursor for 2 s and 100 Pa of each co-reactant for 10 s. optB88-vdW is close kin to rev-vdW-DF2, and RPBE has no dispersion, which can give a molecule a false barrier to landing. The model has only the film's own surface and buries free carbon only where a quantity says so, so it can miss the decomposition that ends a real window. It assumes that by-products never return, so that an uphill cycle can run, that a dose of Si or B limits itself, and that just one layer of a compound film can react in a cycle, and mixes freely. It also assumes that H and a co-reactant's own species don't crowd the precursor's, though in DFT's layers they do. Many windows rest on that, so a note gives rev-vdW-DF2's value with shared crowding where it differs. Each cycle has its own list of steps, whose choice can change a carbon-bearing precursor's growth hundreds of times, and decide whether there is any. A full layer can jam, since a step's products need their whole size in it, which can give a false lack of growth. Growth can be very sensitive to those sizes: making one residue 7% smaller cut one cycle's a hundredfold, and giving fragments that differ only in H their own sizes, in place of one, moved some onsets by over 200 K, in several functionals alike. Growth counts as the film's where it's near its composition, the precursor doesn't go on depositing with its residues, and no one foreign solid stays favoured, with over one atom a nm² of its foreign elements on the face, through all the doses (in unlimited growth, the precursor's) of the last cycle, or of most of the last ones where they swing. One usually is after some dose, so a real film may be impure. Growth doesn't count as self-limited where a longer dose of the precursor, or of a co-reactant with Al or Zn, was found to raise the deposit steeply, to several layers. All four functionals put every checked deposition from a halide, a carbonyl or RuO4 too far uphill, by about half of its enthalpy's mean size, so a lack of growth, or etching, may be false even where they agree. This model missed our pass mark against published processes (70% of each outcome right, and temperatures within 50 K, better than guessing their median and 75% in order). So did an earlier version, whose cases guided its changes. It ran at its own doses, on flat faces, and is fitted to no case, but wasn't built blind to any. Growth counted, self-limited or not, at any temperature that the paper tried, unless one foreign solid stayed favoured. The figures are rev-vdW-DF2's. Its new cases are too few for a pass. Of 6 processes that grew the metal, it grew it in 3, but all of those are just old cases with one more dose. In 6 that grew an oxide or a nitride, it grew no metal, but nothing else either. For 7 precursors, its temperatures of decomposition were a mean 219 K from the published ones (42% of the absolute temperature; +162 K with its sign), or 120 K (23%; +40 K) if their carbon can become graphite, against 85 K for guessing their median. Many of the published ones are only upper bounds, and one is disputed. On the old cases, which are no test of the changes, it grew the metal in 19 of the 24 that did (RPBE in 4, and rev-vdW-DF2 in 2 if every adsorbate crowds every other), and wrongly in 3 of the 11 that didn't. It was off by 78 K (16%; +58 K) in 18 lowest reported temperatures of growth, against 47 K for guessing, and by 267 K (50%; +255 K) in 8 of decomposition, or 126 K (24%; +37 K) with graphite, against 86 K. Temperatures outside 50 to 650 °C count as those ends, and without graphite 9 of the 15 precursors didn't decompose below 650 °C. Most of the processes that grew the metal burn the ligands of Ru, Rh or Ir, and none confirms the model's growth from a chloride, or of a silicide or an aluminide. The model also missed our pass mark on published processes for Co, Cu, Ni, Pt, W and four nitrides, with no silicide or aluminide among them. They were listed beforehand, but the model was then changed after runs on closely related cycles, and a few weren't calculated. In rev-vdW-DF2 it grew the metal in 13 of 15 that did (7 if every adsorbate crowds every other, and 4 in RPBE), though two of those were only a Cu precursor's own decomposition. The count stayed at 13 until more of nitrogen's steps were added, which made it 14, but that came after these results had been seen, so the gain is no test. It grew the metal in just 2 of 12 more that had been set aside as poorer tests. It grew a conducting nitride in 2 of 10 that did, and only from 450 °C. Of 28 that gave an oxide, another nitride or nothing, it wrongly grew the conductor in 11 (4 with that crowding), and nothing in 14. With O₂ or O₃ as the only co-reactant, all 12 processes of Co, Cu, Ni and W really gave oxides, but it gave the metal in 7. It was off by a mean 122 K (23% of the absolute temperature; +89 K with its sign) in 11 lowest reported temperatures of growth, most of all on the nitrides, against 79 K for guessing their median. In 11 temperatures of decomposition, many only bounds and none on Cu or Ni, it was off by 264 K (51%; +264 K), or 135 K (26%; +84 K) with graphite, against 66 K. Those figures count as 650 °C the 2 that didn't grow below that, and the 7 that didn't decompose (1 with graphite)."], "members": [{"member": "Rh(100)", "note": "None up to 923 K in RPBE. At 250 °C rev-vdW-DF2 favours solid C after Rh(acac)3, by 0.67 eV an atom; and RhO2 after O3, by 0.48 eV an atom. The model keeps such atoms on top, for another dose to remove, so a real film may be less pure, or that solid. The precursor's carbon has no sink in the model's main runs, so any that stays shuts the face, and limits the growth by assumption. A lack of deposition by the precursor alone, or a window's upper end, is therefore no sign that it's stable. In the other limit, if its carbon can also become graphite with no barrier, which may be too easy, the precursor alone first goes on depositing at 225 °C in rev-vdW-DF2. Only bare C atoms and chains become graphite, so any other fragments can jam the face, and delay that by over 100 K. RhO2 leaves as fast as its vapour pressure in the model allows at 350 to 450 °C in RPBE. That rate is an upper bound, and the pressure can be several powers of ten off, so any etching, onset or end of growth there is unsure. At 100 °C in rev-vdW-DF2; 125 °C in optB88-vdW the cycles don't settle, but swing, and their mean is given. Such swings need the model's uniform layer, and may not be real. Up to 400 °C the film is etched as RhO2 in only some functionals (375 to 400 °C in RPBE), so that may be their error. At 375 °C that gas's vapour pressure is about 1e-17 Pa in rev-vdW-DF2, 1e-23 Pa in r²SCAN+rVV10, 1e-18 Pa in optB88-vdW and 1e-5 Pa in RPBE. Near or below the simulated amounts of O*, DFT's layers rebuild the face or react, so their saturation is unsure, and a real face may go on reacting.", "rev-vdW-DF2": 348.0, "r²SCAN+rVV10": 348.0, "optB88-vdW": 348.0}, {"member": "Rh(111)", "note": "None up to 923 K in RPBE. With shared crowding, 573 K. At 275 °C rev-vdW-DF2 favours solid C after Rh(acac)3, by 0.93 eV an atom; and RhO2 after O3, by 1.21 eV an atom. The model keeps such atoms on top, for another dose to remove, so a real film may be less pure, or that solid. The precursor's carbon has no sink in the model's main runs, so any that stays shuts the face, and limits the growth by assumption. A lack of deposition by the precursor alone, or a window's upper end, is therefore no sign that it's stable. In the other limit, if its carbon can also become graphite with no barrier, which may be too easy, the precursor alone first goes on depositing at 225 °C in rev-vdW-DF2. Only bare C atoms and chains become graphite, so any other fragments can jam the face, and delay that by over 100 K.", "rev-vdW-DF2": 398.0, "r²SCAN+rVV10": 423.0, "optB88-vdW": 398.0}, {"member": "Rh(211)", "note": "None up to 923 K in RPBE. With shared crowding, 423 K. At 250 °C rev-vdW-DF2 favours solid C after Rh(acac)3, by 0.67 eV an atom; and RhO2 after O3, by 1.06 eV an atom. The model keeps such atoms on top, for another dose to remove, so a real film may be less pure, or that solid. In the model all sites are alike, and each fragment and top has the best place that was found, so on this face every site can act as the step's edge, and the terraces have no paths of their own. The precursor's carbon has no sink in the model's main runs, so any that stays shuts the face, and limits the growth by assumption. A lack of deposition by the precursor alone, or a window's upper end, is therefore no sign that it's stable. In the other limit, if its carbon can also become graphite with no barrier, which may be too easy, the precursor alone first goes on depositing at 200 °C in rev-vdW-DF2. Only bare C atoms and chains become graphite, so any other fragments can jam the face, and delay that by over 100 K. RhO2 leaves as fast as its vapour pressure in the model allows at 375 to 650 °C in RPBE. That rate is an upper bound, and the pressure can be several powers of ten off, so any etching, onset or end of growth there is unsure. Up to 400 °C the film is etched as RhO2 in only some functionals (375 to 400 °C in RPBE), so that may be their error. At 375 °C that gas's vapour pressure is about 1e-17 Pa in rev-vdW-DF2, 1e-23 Pa in r²SCAN+rVV10, 1e-18 Pa in optB88-vdW and 1e-5 Pa in RPBE. Near or below the simulated amounts of C* and O*, DFT's layers rebuild the face or react, so their saturation is unsure, and a real face may go on reacting.", "rev-vdW-DF2": 373.0, "r²SCAN+rVV10": 448.0, "optB88-vdW": 348.0}], "agreement": {"margin": 25.0, "all methods": {"on_each_member's_sign": {"agree": 3, "disagree": 0}, "on_each_pair's_order": {"agree": 1, "disagree": 0, "too_close_to_tell": 2}}, "r²SCAN+rVV10 against rev-vdW-DF2": {"on_each_member's_sign": {"agree": 3, "disagree": 0}, "on_each_pair's_order": {"agree": 1, "disagree": 0, "too_close_to_tell": 2}, "mean_difference": 33.3, "mean_absolute_difference_as_percent_of_the_mean_size": 8.9, "mean_absolute_difference_in_changes_between_members_as_percent_of_their_mean_size": 150.0}, "optB88-vdW against rev-vdW-DF2": {"on_each_member's_sign": {"agree": 3, "disagree": 0}, "on_each_pair's_order": {"agree": 1, "disagree": 0, "too_close_to_tell": 2}, "mean_difference": -8.33, "mean_absolute_difference_as_percent_of_the_mean_size": 2.2, "mean_absolute_difference_in_changes_between_members_as_percent_of_their_mean_size": 50.0}}}, {"quantity": "the lowest temperature at which one dose of the precursor by itself leaves a C atom a nm² in broken ligands, in K", "methods_and_checks": ["Our own mean-field simulations of thermal ALD on one face of the film, every 25 °C from 50 to 650 °C, with rate constants from plane-wave DFT: rev-vdW-DF2's structures and vibrations, and each functional's single points. Doses are 10 Pa of the precursor for 2 s and 100 Pa of each co-reactant for 10 s. optB88-vdW is close kin to rev-vdW-DF2, and RPBE has no dispersion, which can give a molecule a false barrier to landing. The model has only the film's own surface and buries free carbon only where a quantity says so, so it can miss the decomposition that ends a real window. It assumes that by-products never return, so that an uphill cycle can run, that a dose of Si or B limits itself, and that just one layer of a compound film can react in a cycle, and mixes freely. It also assumes that H and a co-reactant's own species don't crowd the precursor's, though in DFT's layers they do. Many windows rest on that, so a note gives rev-vdW-DF2's value with shared crowding where it differs. Each cycle has its own list of steps, whose choice can change a carbon-bearing precursor's growth hundreds of times, and decide whether there is any. A full layer can jam, since a step's products need their whole size in it, which can give a false lack of growth. Growth can be very sensitive to those sizes: making one residue 7% smaller cut one cycle's a hundredfold, and giving fragments that differ only in H their own sizes, in place of one, moved some onsets by over 200 K, in several functionals alike. Growth counts as the film's where it's near its composition, the precursor doesn't go on depositing with its residues, and no one foreign solid stays favoured, with over one atom a nm² of its foreign elements on the face, through all the doses (in unlimited growth, the precursor's) of the last cycle, or of most of the last ones where they swing. One usually is after some dose, so a real film may be impure. Growth doesn't count as self-limited where a longer dose of the precursor, or of a co-reactant with Al or Zn, was found to raise the deposit steeply, to several layers. All four functionals put every checked deposition from a halide, a carbonyl or RuO4 too far uphill, by about half of its enthalpy's mean size, so a lack of growth, or etching, may be false even where they agree. This model missed our pass mark against published processes (70% of each outcome right, and temperatures within 50 K, better than guessing their median and 75% in order). So did an earlier version, whose cases guided its changes. It ran at its own doses, on flat faces, and is fitted to no case, but wasn't built blind to any. Growth counted, self-limited or not, at any temperature that the paper tried, unless one foreign solid stayed favoured. The figures are rev-vdW-DF2's. Its new cases are too few for a pass. Of 6 processes that grew the metal, it grew it in 3, but all of those are just old cases with one more dose. In 6 that grew an oxide or a nitride, it grew no metal, but nothing else either. For 7 precursors, its temperatures of decomposition were a mean 219 K from the published ones (42% of the absolute temperature; +162 K with its sign), or 120 K (23%; +40 K) if their carbon can become graphite, against 85 K for guessing their median. Many of the published ones are only upper bounds, and one is disputed. On the old cases, which are no test of the changes, it grew the metal in 19 of the 24 that did (RPBE in 4, and rev-vdW-DF2 in 2 if every adsorbate crowds every other), and wrongly in 3 of the 11 that didn't. It was off by 78 K (16%; +58 K) in 18 lowest reported temperatures of growth, against 47 K for guessing, and by 267 K (50%; +255 K) in 8 of decomposition, or 126 K (24%; +37 K) with graphite, against 86 K. Temperatures outside 50 to 650 °C count as those ends, and without graphite 9 of the 15 precursors didn't decompose below 650 °C. Most of the processes that grew the metal burn the ligands of Ru, Rh or Ir, and none confirms the model's growth from a chloride, or of a silicide or an aluminide. The model also missed our pass mark on published processes for Co, Cu, Ni, Pt, W and four nitrides, with no silicide or aluminide among them. They were listed beforehand, but the model was then changed after runs on closely related cycles, and a few weren't calculated. In rev-vdW-DF2 it grew the metal in 13 of 15 that did (7 if every adsorbate crowds every other, and 4 in RPBE), though two of those were only a Cu precursor's own decomposition. The count stayed at 13 until more of nitrogen's steps were added, which made it 14, but that came after these results had been seen, so the gain is no test. It grew the metal in just 2 of 12 more that had been set aside as poorer tests. It grew a conducting nitride in 2 of 10 that did, and only from 450 °C. Of 28 that gave an oxide, another nitride or nothing, it wrongly grew the conductor in 11 (4 with that crowding), and nothing in 14. With O₂ or O₃ as the only co-reactant, all 12 processes of Co, Cu, Ni and W really gave oxides, but it gave the metal in 7. It was off by a mean 122 K (23% of the absolute temperature; +89 K with its sign) in 11 lowest reported temperatures of growth, most of all on the nitrides, against 79 K for guessing their median. In 11 temperatures of decomposition, many only bounds and none on Cu or Ni, it was off by 264 K (51%; +264 K), or 135 K (26%; +84 K) with graphite, against 66 K. Those figures count as 650 °C the 2 that didn't grow below that, and the 7 that didn't decompose (1 with graphite)."], "members": [{"member": "Rh(100)", "note": "None up to 923 K in RPBE. Perhaps lower in rev-vdW-DF2, r²SCAN+rVV10 and optB88-vdW. The precursor's carbon has no sink in the model's main runs, so any that stays shuts the face, and limits the growth by assumption. A lack of deposition by the precursor alone, or a window's upper end, is therefore no sign that it's stable. In the other limit, if its carbon can also become graphite with no barrier, which may be too easy, the precursor alone first goes on depositing at 225 °C in rev-vdW-DF2. Only bare C atoms and chains become graphite, so any other fragments can jam the face, and delay that by over 100 K. Near or below the simulated amounts of O*, DFT's layers rebuild the face or react, so their saturation is unsure, and a real face may go on reacting.", "rev-vdW-DF2": 323.0, "r²SCAN+rVV10": 323.0, "optB88-vdW": 323.0}, {"member": "Rh(111)", "note": "None up to 923 K in RPBE. Perhaps lower in rev-vdW-DF2, r²SCAN+rVV10 and optB88-vdW. The precursor's carbon has no sink in the model's main runs, so any that stays shuts the face, and limits the growth by assumption. A lack of deposition by the precursor alone, or a window's upper end, is therefore no sign that it's stable. In the other limit, if its carbon can also become graphite with no barrier, which may be too easy, the precursor alone first goes on depositing at 225 °C in rev-vdW-DF2. Only bare C atoms and chains become graphite, so any other fragments can jam the face, and delay that by over 100 K.", "rev-vdW-DF2": 323.0, "r²SCAN+rVV10": 323.0, "optB88-vdW": 323.0}, {"member": "Rh(211)", "note": "None up to 923 K in RPBE. Perhaps lower in rev-vdW-DF2, r²SCAN+rVV10 and optB88-vdW. In the model all sites are alike, and each fragment and top has the best place that was found, so on this face every site can act as the step's edge, and the terraces have no paths of their own. The precursor's carbon has no sink in the model's main runs, so any that stays shuts the face, and limits the growth by assumption. A lack of deposition by the precursor alone, or a window's upper end, is therefore no sign that it's stable. In the other limit, if its carbon can also become graphite with no barrier, which may be too easy, the precursor alone first goes on depositing at 200 °C in rev-vdW-DF2. Only bare C atoms and chains become graphite, so any other fragments can jam the face, and delay that by over 100 K. Near or below the simulated amounts of C* and O*, DFT's layers rebuild the face or react, so their saturation is unsure, and a real face may go on reacting.", "rev-vdW-DF2": 323.0, "r²SCAN+rVV10": 323.0, "optB88-vdW": 323.0}], "agreement": {"margin": 25.0, "all methods": {"on_each_member's_sign": {"agree": 3, "disagree": 0}, "on_each_pair's_order": {"agree": 0, "disagree": 0, "too_close_to_tell": 3}}, "r²SCAN+rVV10 against rev-vdW-DF2": {"on_each_member's_sign": {"agree": 3, "disagree": 0}, "on_each_pair's_order": {"agree": 0, "disagree": 0, "too_close_to_tell": 3}, "mean_difference": 0.0, "mean_absolute_difference_as_percent_of_the_mean_size": 0.0, "mean_absolute_difference_in_changes_between_members_as_percent_of_their_mean_size": null}, "optB88-vdW against rev-vdW-DF2": {"on_each_member's_sign": {"agree": 3, "disagree": 0}, "on_each_pair's_order": {"agree": 0, "disagree": 0, "too_close_to_tell": 3}, "mean_difference": 0.0, "mean_absolute_difference_as_percent_of_the_mean_size": 0.0, "mean_absolute_difference_in_changes_between_members_as_percent_of_their_mean_size": null}}}, {"quantity": "the lowest temperature at which the precursor by itself goes on depositing if its carbon can also become graphite with no barrier, in K", "methods_and_checks": ["Our own mean-field simulations of thermal ALD on one face of the film, every 25 °C from 50 to 650 °C, with rate constants from plane-wave DFT: rev-vdW-DF2's structures and vibrations, and each functional's single points. Doses are 10 Pa of the precursor for 2 s and 100 Pa of each co-reactant for 10 s. optB88-vdW is close kin to rev-vdW-DF2, and RPBE has no dispersion, which can give a molecule a false barrier to landing. The model has only the film's own surface and buries free carbon only where a quantity says so, so it can miss the decomposition that ends a real window. It assumes that by-products never return, so that an uphill cycle can run, that a dose of Si or B limits itself, and that just one layer of a compound film can react in a cycle, and mixes freely. It also assumes that H and a co-reactant's own species don't crowd the precursor's, though in DFT's layers they do. Many windows rest on that, so a note gives rev-vdW-DF2's value with shared crowding where it differs. Each cycle has its own list of steps, whose choice can change a carbon-bearing precursor's growth hundreds of times, and decide whether there is any. A full layer can jam, since a step's products need their whole size in it, which can give a false lack of growth. Growth can be very sensitive to those sizes: making one residue 7% smaller cut one cycle's a hundredfold, and giving fragments that differ only in H their own sizes, in place of one, moved some onsets by over 200 K, in several functionals alike. Growth counts as the film's where it's near its composition, the precursor doesn't go on depositing with its residues, and no one foreign solid stays favoured, with over one atom a nm² of its foreign elements on the face, through all the doses (in unlimited growth, the precursor's) of the last cycle, or of most of the last ones where they swing. One usually is after some dose, so a real film may be impure. Growth doesn't count as self-limited where a longer dose of the precursor, or of a co-reactant with Al or Zn, was found to raise the deposit steeply, to several layers. All four functionals put every checked deposition from a halide, a carbonyl or RuO4 too far uphill, by about half of its enthalpy's mean size, so a lack of growth, or etching, may be false even where they agree. This model missed our pass mark against published processes (70% of each outcome right, and temperatures within 50 K, better than guessing their median and 75% in order). So did an earlier version, whose cases guided its changes. It ran at its own doses, on flat faces, and is fitted to no case, but wasn't built blind to any. Growth counted, self-limited or not, at any temperature that the paper tried, unless one foreign solid stayed favoured. The figures are rev-vdW-DF2's. Its new cases are too few for a pass. Of 6 processes that grew the metal, it grew it in 3, but all of those are just old cases with one more dose. In 6 that grew an oxide or a nitride, it grew no metal, but nothing else either. For 7 precursors, its temperatures of decomposition were a mean 219 K from the published ones (42% of the absolute temperature; +162 K with its sign), or 120 K (23%; +40 K) if their carbon can become graphite, against 85 K for guessing their median. Many of the published ones are only upper bounds, and one is disputed. On the old cases, which are no test of the changes, it grew the metal in 19 of the 24 that did (RPBE in 4, and rev-vdW-DF2 in 2 if every adsorbate crowds every other), and wrongly in 3 of the 11 that didn't. It was off by 78 K (16%; +58 K) in 18 lowest reported temperatures of growth, against 47 K for guessing, and by 267 K (50%; +255 K) in 8 of decomposition, or 126 K (24%; +37 K) with graphite, against 86 K. Temperatures outside 50 to 650 °C count as those ends, and without graphite 9 of the 15 precursors didn't decompose below 650 °C. Most of the processes that grew the metal burn the ligands of Ru, Rh or Ir, and none confirms the model's growth from a chloride, or of a silicide or an aluminide. The model also missed our pass mark on published processes for Co, Cu, Ni, Pt, W and four nitrides, with no silicide or aluminide among them. They were listed beforehand, but the model was then changed after runs on closely related cycles, and a few weren't calculated. In rev-vdW-DF2 it grew the metal in 13 of 15 that did (7 if every adsorbate crowds every other, and 4 in RPBE), though two of those were only a Cu precursor's own decomposition. The count stayed at 13 until more of nitrogen's steps were added, which made it 14, but that came after these results had been seen, so the gain is no test. It grew the metal in just 2 of 12 more that had been set aside as poorer tests. It grew a conducting nitride in 2 of 10 that did, and only from 450 °C. Of 28 that gave an oxide, another nitride or nothing, it wrongly grew the conductor in 11 (4 with that crowding), and nothing in 14. With O₂ or O₃ as the only co-reactant, all 12 processes of Co, Cu, Ni and W really gave oxides, but it gave the metal in 7. It was off by a mean 122 K (23% of the absolute temperature; +89 K with its sign) in 11 lowest reported temperatures of growth, most of all on the nitrides, against 79 K for guessing their median. In 11 temperatures of decomposition, many only bounds and none on Cu or Ni, it was off by 264 K (51%; +264 K), or 135 K (26%; +84 K) with graphite, against 66 K. Those figures count as 650 °C the 2 that didn't grow below that, and the 7 that didn't decompose (1 with graphite)."], "members": [{"member": "Rh(100)", "note": "No temperature can be given in RPBE. The precursor's carbon has no sink in the model's main runs, so any that stays shuts the face, and limits the growth by assumption. A lack of deposition by the precursor alone, or a window's upper end, is therefore no sign that it's stable. In the other limit, if its carbon can also become graphite with no barrier, which may be too easy, the precursor alone first goes on depositing at 225 °C in rev-vdW-DF2. Only bare C atoms and chains become graphite, so any other fragments can jam the face, and delay that by over 100 K. Near or below the simulated amounts of O*, DFT's layers rebuild the face or react, so their saturation is unsure, and a real face may go on reacting.", "rev-vdW-DF2": 498.0, "r²SCAN+rVV10": 523.0, "optB88-vdW": 473.0}, {"member": "Rh(111)", "note": "No temperature can be given in RPBE. The precursor's carbon has no sink in the model's main runs, so any that stays shuts the face, and limits the growth by assumption. A lack of deposition by the precursor alone, or a window's upper end, is therefore no sign that it's stable. In the other limit, if its carbon can also become graphite with no barrier, which may be too easy, the precursor alone first goes on depositing at 225 °C in rev-vdW-DF2. Only bare C atoms and chains become graphite, so any other fragments can jam the face, and delay that by over 100 K.", "rev-vdW-DF2": 498.0, "r²SCAN+rVV10": 498.0, "optB88-vdW": 473.0}, {"member": "Rh(211)", "note": "No temperature can be given in RPBE. In the model all sites are alike, and each fragment and top has the best place that was found, so on this face every site can act as the step's edge, and the terraces have no paths of their own. The precursor's carbon has no sink in the model's main runs, so any that stays shuts the face, and limits the growth by assumption. A lack of deposition by the precursor alone, or a window's upper end, is therefore no sign that it's stable. In the other limit, if its carbon can also become graphite with no barrier, which may be too easy, the precursor alone first goes on depositing at 200 °C in rev-vdW-DF2. Only bare C atoms and chains become graphite, so any other fragments can jam the face, and delay that by over 100 K. Near or below the simulated amounts of C* and O*, DFT's layers rebuild the face or react, so their saturation is unsure, and a real face may go on reacting.", "rev-vdW-DF2": 473.0, "r²SCAN+rVV10": 523.0, "optB88-vdW": 473.0}], "agreement": {"margin": 25.0, "all methods": {"on_each_member's_sign": {"agree": 3, "disagree": 0}, "on_each_pair's_order": {"agree": 0, "disagree": 0, "too_close_to_tell": 3}}, "r²SCAN+rVV10 against rev-vdW-DF2": {"on_each_member's_sign": {"agree": 3, "disagree": 0}, "on_each_pair's_order": {"agree": 0, "disagree": 0, "too_close_to_tell": 3}, "mean_difference": 25.0, "mean_absolute_difference_as_percent_of_the_mean_size": 5.1, "mean_absolute_difference_in_changes_between_members_as_percent_of_their_mean_size": null}, "optB88-vdW against rev-vdW-DF2": {"on_each_member's_sign": {"agree": 3, "disagree": 0}, "on_each_pair's_order": {"agree": 0, "disagree": 0, "too_close_to_tell": 3}, "mean_difference": -16.7, "mean_absolute_difference_as_percent_of_the_mean_size": 3.4, "mean_absolute_difference_in_changes_between_members_as_percent_of_their_mean_size": null}}}, {"quantity": "the width of the film's window of self-limited growth up to 400 °C, in K (25 for each temperature in it)", "methods_and_checks": ["Our own mean-field simulations of thermal ALD on one face of the film, every 25 °C from 50 to 650 °C, with rate constants from plane-wave DFT: rev-vdW-DF2's structures and vibrations, and each functional's single points. Doses are 10 Pa of the precursor for 2 s and 100 Pa of each co-reactant for 10 s. optB88-vdW is close kin to rev-vdW-DF2, and RPBE has no dispersion, which can give a molecule a false barrier to landing. The model has only the film's own surface and buries free carbon only where a quantity says so, so it can miss the decomposition that ends a real window. It assumes that by-products never return, so that an uphill cycle can run, that a dose of Si or B limits itself, and that just one layer of a compound film can react in a cycle, and mixes freely. It also assumes that H and a co-reactant's own species don't crowd the precursor's, though in DFT's layers they do. Many windows rest on that, so a note gives rev-vdW-DF2's value with shared crowding where it differs. Each cycle has its own list of steps, whose choice can change a carbon-bearing precursor's growth hundreds of times, and decide whether there is any. A full layer can jam, since a step's products need their whole size in it, which can give a false lack of growth. Growth can be very sensitive to those sizes: making one residue 7% smaller cut one cycle's a hundredfold, and giving fragments that differ only in H their own sizes, in place of one, moved some onsets by over 200 K, in several functionals alike. Growth counts as the film's where it's near its composition, the precursor doesn't go on depositing with its residues, and no one foreign solid stays favoured, with over one atom a nm² of its foreign elements on the face, through all the doses (in unlimited growth, the precursor's) of the last cycle, or of most of the last ones where they swing. One usually is after some dose, so a real film may be impure. Growth doesn't count as self-limited where a longer dose of the precursor, or of a co-reactant with Al or Zn, was found to raise the deposit steeply, to several layers. All four functionals put every checked deposition from a halide, a carbonyl or RuO4 too far uphill, by about half of its enthalpy's mean size, so a lack of growth, or etching, may be false even where they agree. This model missed our pass mark against published processes (70% of each outcome right, and temperatures within 50 K, better than guessing their median and 75% in order). So did an earlier version, whose cases guided its changes. It ran at its own doses, on flat faces, and is fitted to no case, but wasn't built blind to any. Growth counted, self-limited or not, at any temperature that the paper tried, unless one foreign solid stayed favoured. The figures are rev-vdW-DF2's. Its new cases are too few for a pass. Of 6 processes that grew the metal, it grew it in 3, but all of those are just old cases with one more dose. In 6 that grew an oxide or a nitride, it grew no metal, but nothing else either. For 7 precursors, its temperatures of decomposition were a mean 219 K from the published ones (42% of the absolute temperature; +162 K with its sign), or 120 K (23%; +40 K) if their carbon can become graphite, against 85 K for guessing their median. Many of the published ones are only upper bounds, and one is disputed. On the old cases, which are no test of the changes, it grew the metal in 19 of the 24 that did (RPBE in 4, and rev-vdW-DF2 in 2 if every adsorbate crowds every other), and wrongly in 3 of the 11 that didn't. It was off by 78 K (16%; +58 K) in 18 lowest reported temperatures of growth, against 47 K for guessing, and by 267 K (50%; +255 K) in 8 of decomposition, or 126 K (24%; +37 K) with graphite, against 86 K. Temperatures outside 50 to 650 °C count as those ends, and without graphite 9 of the 15 precursors didn't decompose below 650 °C. Most of the processes that grew the metal burn the ligands of Ru, Rh or Ir, and none confirms the model's growth from a chloride, or of a silicide or an aluminide. The model also missed our pass mark on published processes for Co, Cu, Ni, Pt, W and four nitrides, with no silicide or aluminide among them. They were listed beforehand, but the model was then changed after runs on closely related cycles, and a few weren't calculated. In rev-vdW-DF2 it grew the metal in 13 of 15 that did (7 if every adsorbate crowds every other, and 4 in RPBE), though two of those were only a Cu precursor's own decomposition. The count stayed at 13 until more of nitrogen's steps were added, which made it 14, but that came after these results had been seen, so the gain is no test. It grew the metal in just 2 of 12 more that had been set aside as poorer tests. It grew a conducting nitride in 2 of 10 that did, and only from 450 °C. Of 28 that gave an oxide, another nitride or nothing, it wrongly grew the conductor in 11 (4 with that crowding), and nothing in 14. With O₂ or O₃ as the only co-reactant, all 12 processes of Co, Cu, Ni and W really gave oxides, but it gave the metal in 7. It was off by a mean 122 K (23% of the absolute temperature; +89 K with its sign) in 11 lowest reported temperatures of growth, most of all on the nitrides, against 79 K for guessing their median. In 11 temperatures of decomposition, many only bounds and none on Cu or Ni, it was off by 264 K (51%; +264 K), or 135 K (26%; +84 K) with graphite, against 66 K. Those figures count as 650 °C the 2 that didn't grow below that, and the 7 that didn't decompose (1 with graphite)."], "members": [{"member": "Rh(100)", "note": "The precursor's own deposition leaves 150 K of rev-vdW-DF2's window if its carbon can also become graphite with no barrier. At 250 °C rev-vdW-DF2 favours solid C after Rh(acac)3, by 0.67 eV an atom; and RhO2 after O3, by 0.48 eV an atom. The model keeps such atoms on top, for another dose to remove, so a real film may be less pure, or that solid. The precursor's carbon has no sink in the model's main runs, so any that stays shuts the face, and limits the growth by assumption. A lack of deposition by the precursor alone, or a window's upper end, is therefore no sign that it's stable. In the other limit, if its carbon can also become graphite with no barrier, which may be too easy, the precursor alone first goes on depositing at 225 °C in rev-vdW-DF2. Only bare C atoms and chains become graphite, so any other fragments can jam the face, and delay that by over 100 K. RhO2 leaves as fast as its vapour pressure in the model allows at 350 to 450 °C in RPBE. That rate is an upper bound, and the pressure can be several powers of ten off, so any etching, onset or end of growth there is unsure. At 100 °C in rev-vdW-DF2; 125 °C in optB88-vdW the cycles don't settle, but swing, and their mean is given. Such swings need the model's uniform layer, and may not be real. Up to 400 °C the film is etched as RhO2 in only some functionals (375 to 400 °C in RPBE), so that may be their error. At 375 °C that gas's vapour pressure is about 1e-17 Pa in rev-vdW-DF2, 1e-23 Pa in r²SCAN+rVV10, 1e-18 Pa in optB88-vdW and 1e-5 Pa in RPBE. Near or below the simulated amounts of O*, DFT's layers rebuild the face or react, so their saturation is unsure, and a real face may go on reacting.", "rev-vdW-DF2": 350.0, "r²SCAN+rVV10": 350.0, "optB88-vdW": 350.0, "RPBE": 0.0}, {"member": "Rh(111)", "note": "With shared crowding, 125 K. The precursor's own deposition leaves 100 K of rev-vdW-DF2's window if its carbon can also become graphite with no barrier. At 275 °C rev-vdW-DF2 favours solid C after Rh(acac)3, by 0.93 eV an atom; and RhO2 after O3, by 1.21 eV an atom. The model keeps such atoms on top, for another dose to remove, so a real film may be less pure, or that solid. The precursor's carbon has no sink in the model's main runs, so any that stays shuts the face, and limits the growth by assumption. A lack of deposition by the precursor alone, or a window's upper end, is therefore no sign that it's stable. In the other limit, if its carbon can also become graphite with no barrier, which may be too easy, the precursor alone first goes on depositing at 225 °C in rev-vdW-DF2. Only bare C atoms and chains become graphite, so any other fragments can jam the face, and delay that by over 100 K.", "rev-vdW-DF2": 300.0, "r²SCAN+rVV10": 275.0, "optB88-vdW": 300.0, "RPBE": 0.0}, {"member": "Rh(211)", "note": "With shared crowding, 275 K. The precursor's own deposition leaves 100 K of rev-vdW-DF2's window if its carbon can also become graphite with no barrier. At 250 °C rev-vdW-DF2 favours solid C after Rh(acac)3, by 0.67 eV an atom; and RhO2 after O3, by 1.06 eV an atom. The model keeps such atoms on top, for another dose to remove, so a real film may be less pure, or that solid. In the model all sites are alike, and each fragment and top has the best place that was found, so on this face every site can act as the step's edge, and the terraces have no paths of their own. The precursor's carbon has no sink in the model's main runs, so any that stays shuts the face, and limits the growth by assumption. A lack of deposition by the precursor alone, or a window's upper end, is therefore no sign that it's stable. In the other limit, if its carbon can also become graphite with no barrier, which may be too easy, the precursor alone first goes on depositing at 200 °C in rev-vdW-DF2. Only bare C atoms and chains become graphite, so any other fragments can jam the face, and delay that by over 100 K. RhO2 leaves as fast as its vapour pressure in the model allows at 375 to 650 °C in RPBE. That rate is an upper bound, and the pressure can be several powers of ten off, so any etching, onset or end of growth there is unsure. Up to 400 °C the film is etched as RhO2 in only some functionals (375 to 400 °C in RPBE), so that may be their error. At 375 °C that gas's vapour pressure is about 1e-17 Pa in rev-vdW-DF2, 1e-23 Pa in r²SCAN+rVV10, 1e-18 Pa in optB88-vdW and 1e-5 Pa in RPBE. Near or below the simulated amounts of C* and O*, DFT's layers rebuild the face or react, so their saturation is unsure, and a real face may go on reacting.", "rev-vdW-DF2": 325.0, "r²SCAN+rVV10": 250.0, "optB88-vdW": 350.0, "RPBE": 0.0}], "agreement": {"margin": 25.0, "all methods but RPBE": {"on_each_member's_sign": {"agree": 3, "disagree": 0}, "on_each_pair's_order": {"agree": 1, "disagree": 0, "too_close_to_tell": 2}}, "all methods": {"on_each_member's_sign": {"agree": 0, "disagree": 0, "too_close_to_tell": 3}, "on_each_pair's_order": {"agree": 0, "disagree": 0, "too_close_to_tell": 3}}, "r²SCAN+rVV10 against rev-vdW-DF2": {"on_each_member's_sign": {"agree": 3, "disagree": 0}, "on_each_pair's_order": {"agree": 1, "disagree": 0, "too_close_to_tell": 2}, "mean_difference": -33.3, "mean_absolute_difference_as_percent_of_the_mean_size": 10.3, "mean_absolute_difference_in_changes_between_members_as_percent_of_their_mean_size": 150.0}, "optB88-vdW against rev-vdW-DF2": {"on_each_member's_sign": {"agree": 3, "disagree": 0}, "on_each_pair's_order": {"agree": 1, "disagree": 0, "too_close_to_tell": 2}, "mean_difference": 8.33, "mean_absolute_difference_as_percent_of_the_mean_size": 2.6, "mean_absolute_difference_in_changes_between_members_as_percent_of_their_mean_size": 50.0}, "RPBE against rev-vdW-DF2": {"on_each_member's_sign": {"agree": 0, "disagree": 0, "too_close_to_tell": 3}, "on_each_pair's_order": {"agree": 0, "disagree": 0, "too_close_to_tell": 3}, "mean_difference": -325.0, "mean_absolute_difference_as_percent_of_the_mean_size": 100.0, "mean_absolute_difference_in_changes_between_members_as_percent_of_their_mean_size": 100.0}}}]}